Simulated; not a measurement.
{"series": "Wet etching by F⁻, with no further water molecules: MH–H with two M′H₃ groups", "what_changes": "the elements M and M′", "about": "These values are gathered from the members' own records, and the series may have further members that aren't given here. A pair of members is compared in the methods that have both. The methods disagree on it if two put it in opposite orders, each by more than any stated margin, and it's otherwise too close to tell if one is within that margin. Signs are counted likewise. A percentage is null where the mean size is within the margin. Agreement between methods doesn't show that they're right.", "quantities": [{"quantity": "the free-energy barrier at 25 °C, in kJ/mol, as the largest rise from the separate reactants, their complex or an intermediate", "methods_and_checks": ["Each cluster is a free molecule, whose name gives the bond that breaks after a dash, or as atoms 1 and 2 of its SMILES, and one step's rate isn't a film's etch rate. The functionals' values are def2-TZVPD single points by PySCF 2.15.1, in SMD water unless another continuum is named, on B3LYP-D4's structures, which a learned potential proposed, and with B3LYP-D4's vibrations. Any CCSD(T) is Psi4 1.11's DLPNO, with MP2's correction to the basis limit and ωB97M-V's solvation. The separate reactants are the cluster alone, and the etchant with its waters, each at 1 mol/L but for water, which is pure. Every method's barrier is along the path whose top is the lowest found by ωB97M-V, though it may start from a minimum beside that path, and every method's highest free energy is on that same path, which needn't be the lowest by the other methods. These calculations missed their check against measurements. ωB97M-V's barriers are 13 kJ/mol (17%) off on average for molecules in water, and order 49 of 53 clearly different pairs rightly, but its differences are about as far off as the measured ones are large. Against films' etch rates it's 27 kJ/mol (30%) off for Si, Ge and their compounds, and 44 (54%) too low for metals' oxides. It orders only 24 of 35 clear pairs of films rightly, and wrongly makes nitride faster than silica in dilute HF, and Ge slower than Si in H₂O₂.", "The continuum alone hydrates a small ion too weakly, so with few waters the separate reactants lie too high, by tens of kJ/mol where there are none, and the levels above them are too low. The barrier can still be much higher, with so little water to carry a proton or hydrate the group that leaves."], "members": [{"member": "SiH(SiH₃)₂–H", "note": "Associative. Its record lists a doubt.", "ωB97M-V": 88.9, "PBE0-D3(BJ)": 96.0, "r²SCAN-D4": 91.7, "LC-ωPBE-D3(BJ)": 87.7, "CCSD(T)": 86.0, "ωB97M-V in C-PCM": 89.0}, {"member": "GeH(GeH₃)₂–H", "note": "Direct. Its record lists a doubt.", "ωB97M-V": 113.2, "PBE0-D3(BJ)": 120.6, "r²SCAN-D4": 110.8, "LC-ωPBE-D3(BJ)": 125.5, "CCSD(T)": 122.2, "ωB97M-V in C-PCM": 114.3}], "agreement": {"margin": 4.0, "all methods": {"on_each_member's_sign": {"agree": 2, "disagree": 0}, "on_each_pair's_order": {"agree": 1, "disagree": 0}}, "PBE0-D3(BJ) against ωB97M-V": {"on_each_member's_sign": {"agree": 2, "disagree": 0}, "on_each_pair's_order": {"agree": 1, "disagree": 0}, "mean_difference": 7.25, "mean_absolute_difference_as_percent_of_the_mean_size": 7.2, "mean_absolute_difference_in_changes_between_members_as_percent_of_their_mean_size": 1.2}, "r²SCAN-D4 against ωB97M-V": {"on_each_member's_sign": {"agree": 2, "disagree": 0}, "on_each_pair's_order": {"agree": 1, "disagree": 0}, "mean_difference": 0.2, "mean_absolute_difference_as_percent_of_the_mean_size": 2.6, "mean_absolute_difference_in_changes_between_members_as_percent_of_their_mean_size": 21.4}, "LC-ωPBE-D3(BJ) against ωB97M-V": {"on_each_member's_sign": {"agree": 2, "disagree": 0}, "on_each_pair's_order": {"agree": 1, "disagree": 0}, "mean_difference": 5.55, "mean_absolute_difference_as_percent_of_the_mean_size": 6.7, "mean_absolute_difference_in_changes_between_members_as_percent_of_their_mean_size": 55.6}, "CCSD(T) against ωB97M-V": {"on_each_member's_sign": {"agree": 2, "disagree": 0}, "on_each_pair's_order": {"agree": 1, "disagree": 0}, "mean_difference": 3.05, "mean_absolute_difference_as_percent_of_the_mean_size": 5.9, "mean_absolute_difference_in_changes_between_members_as_percent_of_their_mean_size": 49.0}, "ωB97M-V in C-PCM against ωB97M-V": {"on_each_member's_sign": {"agree": 2, "disagree": 0}, "on_each_pair's_order": {"agree": 1, "disagree": 0}, "mean_difference": 0.6, "mean_absolute_difference_as_percent_of_the_mean_size": 0.6, "mean_absolute_difference_in_changes_between_members_as_percent_of_their_mean_size": 4.1}}}, {"quantity": "the path's highest free energy above the separate reactants at 25 °C, in kJ/mol", "methods_and_checks": ["Each cluster is a free molecule, whose name gives the bond that breaks after a dash, or as atoms 1 and 2 of its SMILES, and one step's rate isn't a film's etch rate. The functionals' values are def2-TZVPD single points by PySCF 2.15.1, in SMD water unless another continuum is named, on B3LYP-D4's structures, which a learned potential proposed, and with B3LYP-D4's vibrations. Any CCSD(T) is Psi4 1.11's DLPNO, with MP2's correction to the basis limit and ωB97M-V's solvation. The separate reactants are the cluster alone, and the etchant with its waters, each at 1 mol/L but for water, which is pure. Every method's barrier is along the path whose top is the lowest found by ωB97M-V, though it may start from a minimum beside that path, and every method's highest free energy is on that same path, which needn't be the lowest by the other methods. These calculations missed their check against measurements. ωB97M-V's barriers are 13 kJ/mol (17%) off on average for molecules in water, and order 49 of 53 clearly different pairs rightly, but its differences are about as far off as the measured ones are large. Against films' etch rates it's 27 kJ/mol (30%) off for Si, Ge and their compounds, and 44 (54%) too low for metals' oxides. It orders only 24 of 35 clear pairs of films rightly, and wrongly makes nitride faster than silica in dilute HF, and Ge slower than Si in H₂O₂.", "The continuum alone hydrates a small ion too weakly, so with few waters the separate reactants lie too high, by tens of kJ/mol where there are none, and the levels above them are too low. The barrier can still be much higher, with so little water to carry a proton or hydrate the group that leaves."], "members": [{"member": "SiH(SiH₃)₂–H", "ωB97M-V": 62.2, "PBE0-D3(BJ)": 71.3, "r²SCAN-D4": 59.9, "LC-ωPBE-D3(BJ)": 75.8, "CCSD(T)": 63.9, "ωB97M-V in C-PCM": 60.3}, {"member": "GeH(GeH₃)₂–H", "ωB97M-V": 113.2, "PBE0-D3(BJ)": 120.6, "r²SCAN-D4": 110.8, "LC-ωPBE-D3(BJ)": 125.5, "CCSD(T)": 122.2, "ωB97M-V in C-PCM": 114.3}], "agreement": {"margin": 4.0, "all methods": {"on_each_member's_sign": {"agree": 2, "disagree": 0}, "on_each_pair's_order": {"agree": 1, "disagree": 0}}, "PBE0-D3(BJ) against ωB97M-V": {"on_each_member's_sign": {"agree": 2, "disagree": 0}, "on_each_pair's_order": {"agree": 1, "disagree": 0}, "mean_difference": 8.25, "mean_absolute_difference_as_percent_of_the_mean_size": 9.4, "mean_absolute_difference_in_changes_between_members_as_percent_of_their_mean_size": 3.3}, "r²SCAN-D4 against ωB97M-V": {"on_each_member's_sign": {"agree": 2, "disagree": 0}, "on_each_pair's_order": {"agree": 1, "disagree": 0}, "mean_difference": -2.35, "mean_absolute_difference_as_percent_of_the_mean_size": 2.7, "mean_absolute_difference_in_changes_between_members_as_percent_of_their_mean_size": 0.2}, "LC-ωPBE-D3(BJ) against ωB97M-V": {"on_each_member's_sign": {"agree": 2, "disagree": 0}, "on_each_pair's_order": {"agree": 1, "disagree": 0}, "mean_difference": 12.9, "mean_absolute_difference_as_percent_of_the_mean_size": 14.8, "mean_absolute_difference_in_changes_between_members_as_percent_of_their_mean_size": 2.5}, "CCSD(T) against ωB97M-V": {"on_each_member's_sign": {"agree": 2, "disagree": 0}, "on_each_pair's_order": {"agree": 1, "disagree": 0}, "mean_difference": 5.35, "mean_absolute_difference_as_percent_of_the_mean_size": 6.1, "mean_absolute_difference_in_changes_between_members_as_percent_of_their_mean_size": 14.3}, "ωB97M-V in C-PCM against ωB97M-V": {"on_each_member's_sign": {"agree": 2, "disagree": 0}, "on_each_pair's_order": {"agree": 1, "disagree": 0}, "mean_difference": -0.4, "mean_absolute_difference_as_percent_of_the_mean_size": 1.7, "mean_absolute_difference_in_changes_between_members_as_percent_of_their_mean_size": 5.9}}}]}